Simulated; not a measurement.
{"formula": "SrB2Se6", "space_group": "Cmc2_1", "property": "Raman spectrum", "method": {"name": "harmonic modes at Γ, from force constants by displacements in r²SCAN+rVV10, and Born charges and Raman tensors by perturbation theory in r²SCAN, with Placzek's formula for a powder's areas at 532 nm and 300 K, off resonance", "program": "The DFT code, with our own scripts for the modes, their symmetries and their areas", "known_error": "In our tests on 40 insulators, half of 110 measured Raman lines were met within 1.4%, and nine in ten within 7%; the line of largest area was the one that is measured strongest in 8 of 10 crystals (whose spectra we took from memory), and no efficiency was set against a measured one."}, "notes": ["Strongest means of largest area. Widths aren't calculated, and a narrow line may stand taller.", "Only a few kinds of bond are examined in naming a mode's motion, so it may also stretch others.", "Polar modes are given at their transverse frequencies, with only the Raman area that is scattered within about 15 cm⁻¹ of those. Their longitudinal and oblique waves scatter at other frequencies, and are left out of the lines, the total and the shares.", "Stability away from Γ wasn't calculated.", "The remaining notes are on the crystal's structure and ground state.", "The gap in r²SCAN+rVV10 is typically 20 to 30% too narrow, by our tests."], "caution": "Some of these results are doubtful; see the notes after them.", "values": {"lines_allowed_by_symmetry": 51, "strongest_line_cm-1": 279, "strongest_line_percent_of_area": 36, "strongest_line_efficiency_1e-9_per_cm_per_sr": 3200, "total_efficiency_1e-9_per_cm_per_sr": 8700, "lines": [{"frequency_cm-1": 23, "symmetry": "A2", "area_percent_of_strongest": null, "kinetic_energy_and_motion": "Se 84%; shifts B₂Se₆ groups"}, {"frequency_cm-1": 25, "symmetry": "A1", "area_percent_of_strongest": null, "kinetic_energy_and_motion": "Se 81%, Sr 16%; shifts B₂Se₆ groups"}, {"frequency_cm-1": 49, "symmetry": "B2", "area_percent_of_strongest": null, "kinetic_energy_and_motion": "Se 84%; bends B₂Se₆ groups"}, {"frequency_cm-1": 50, "symmetry": "A1", "area_percent_of_strongest": null, "kinetic_energy_and_motion": "Se 71%, Sr 28%; bends B₂Se₆ groups"}, {"frequency_cm-1": 57, "symmetry": "B1", "area_percent_of_strongest": 3, "kinetic_energy_and_motion": "Sr 53%, Se 46%"}, {"frequency_cm-1": 59, "symmetry": "A2", "area_percent_of_strongest": "<1", "kinetic_energy_and_motion": "Sr 66%, Se 33%"}, {"frequency_cm-1": 66, "symmetry": "B2", "area_percent_of_strongest": "<1", "kinetic_energy_and_motion": "Se 79%, Sr 18%; shifts B₂Se₆ groups"}, {"frequency_cm-1": 96, "symmetry": "B1", "area_percent_of_strongest": "<1", "kinetic_energy_and_motion": "Se 78%, Sr 19%; bends B₂Se₆ groups"}, {"frequency_cm-1": 97, "symmetry": "B2", "area_percent_of_strongest": 3, "kinetic_energy_and_motion": "Se 57%, Sr 42%"}, {"frequency_cm-1": 98, "symmetry": "A1", "area_percent_of_strongest": 9, "kinetic_energy_and_motion": "Se 82%, Sr 18%"}, {"frequency_cm-1": 98, "symmetry": "A2", "area_percent_of_strongest": 15, "kinetic_energy_and_motion": "Se 95%; bends B₂Se₆ groups"}, {"frequency_cm-1": 103, "symmetry": "B1", "area_percent_of_strongest": 2, "kinetic_energy_and_motion": "Se 91%; turns B₂Se₆ groups"}, {"frequency_cm-1": 105, "symmetry": "A1", "area_percent_of_strongest": "<1", "kinetic_energy_and_motion": "Sr 55%, Se 43%"}, {"frequency_cm-1": 105, "symmetry": "A2", "area_percent_of_strongest": "<1", "kinetic_energy_and_motion": "Se 86%; turns B₂Se₆ groups"}, {"frequency_cm-1": 106, "symmetry": "B2", "area_percent_of_strongest": "<1", "kinetic_energy_and_motion": "Se 63%, Sr 36%"}, {"frequency_cm-1": 107, "symmetry": "A1", "area_percent_of_strongest": 1, "kinetic_energy_and_motion": "Sr 57%, Se 43%"}, {"frequency_cm-1": 110, "symmetry": "B2", "area_percent_of_strongest": "<1", "kinetic_energy_and_motion": "Sr 65%, Se 34%"}, {"frequency_cm-1": 113, "symmetry": "A2", "area_percent_of_strongest": 12, "kinetic_energy_and_motion": "Se 94%; bends B₂Se₆ groups"}, {"frequency_cm-1": 116, "symmetry": "B1", "area_percent_of_strongest": "<1", "kinetic_energy_and_motion": "Se 95%"}, {"frequency_cm-1": 135, "symmetry": "B2", "area_percent_of_strongest": "<1", "kinetic_energy_and_motion": "Se 94%; bends B₂Se₆ groups"}, {"frequency_cm-1": 140, "symmetry": "A1", "area_percent_of_strongest": 2, "kinetic_energy_and_motion": "Se 97%; bends B₂Se₆ groups"}, {"frequency_cm-1": 143, "symmetry": "A2", "area_percent_of_strongest": "<1", "kinetic_energy_and_motion": "Se 94%; bends B₂Se₆ groups"}, {"frequency_cm-1": 144, "symmetry": "B1", "area_percent_of_strongest": "<1", "kinetic_energy_and_motion": "Se 95%; bends B₂Se₆ groups"}, {"frequency_cm-1": 149, "symmetry": "B2", "area_percent_of_strongest": "<1", "kinetic_energy_and_motion": "Se 99%; bends B₂Se₆ groups"}, {"frequency_cm-1": 149, "symmetry": "A1", "area_percent_of_strongest": "<1", "kinetic_energy_and_motion": "Se 97%; bends B₂Se₆ groups"}, {"frequency_cm-1": 172, "symmetry": "A2", "area_percent_of_strongest": 9, "kinetic_energy_and_motion": "Se 97%; bends B₂Se₆ groups"}, {"frequency_cm-1": 172, "symmetry": "A1", "area_percent_of_strongest": 3, "kinetic_energy_and_motion": "Se 93%; bends B₂Se₆ groups"}, {"frequency_cm-1": 175, "symmetry": "B1", "area_percent_of_strongest": 7, "kinetic_energy_and_motion": "Se 97%; bends B₂Se₆ groups"}, {"frequency_cm-1": 176, "symmetry": "B2", "area_percent_of_strongest": "<1", "kinetic_energy_and_motion": "Se 93%; bends B₂Se₆ groups"}, {"frequency_cm-1": 192, "symmetry": "B2", "area_percent_of_strongest": 5, "kinetic_energy_and_motion": "Se 98%; bends B₂Se₆ groups"}, {"frequency_cm-1": 192, "symmetry": "A1", "area_percent_of_strongest": 21, "kinetic_energy_and_motion": "Se 97%; bends B₂Se₆ groups"}, {"frequency_cm-1": 219, "symmetry": "B1", "area_percent_of_strongest": "<1", "kinetic_energy_and_motion": "Se 100%; stretches B–Se"}, {"frequency_cm-1": 220, "symmetry": "A2", "area_percent_of_strongest": "<1", "kinetic_energy_and_motion": "Se 100%; stretches B–Se"}, {"frequency_cm-1": 240, "symmetry": "B2", "area_percent_of_strongest": "<1", "kinetic_energy_and_motion": "Se 100%; stretches B–Se symmetrically"}, {"frequency_cm-1": 240, "symmetry": "A1", "area_percent_of_strongest": 11, "kinetic_energy_and_motion": "Se 100%; stretches B–Se symmetrically"}, {"frequency_cm-1": 272, "symmetry": "A2", "area_percent_of_strongest": 20, "kinetic_energy_and_motion": "Se 100%; turns B₂Se₆ groups"}, {"frequency_cm-1": 273, "symmetry": "B1", "area_percent_of_strongest": 11, "kinetic_energy_and_motion": "Se 100%; turns B₂Se₆ groups"}, {"frequency_cm-1": 278, "symmetry": "B2", "area_percent_of_strongest": "<1", "kinetic_energy_and_motion": "Se 100%; bends B₂Se₆ groups"}, {"frequency_cm-1": 279, "symmetry": "A1", "area_percent_of_strongest": 100, "kinetic_energy_and_motion": "Se 100%; bends B₂Se₆ groups"}, {"frequency_cm-1": 511, "symmetry": "A2", "area_percent_of_strongest": "<1", "kinetic_energy_and_motion": "B 96%; stretches B–Se antisymmetrically"}, {"frequency_cm-1": 512, "symmetry": "B1", "area_percent_of_strongest": 9, "kinetic_energy_and_motion": "B 96%; stretches B–Se antisymmetrically"}, {"frequency_cm-1": 549, "symmetry": "A1", "area_percent_of_strongest": 3, "kinetic_energy_and_motion": "B 93%; stretches B–Se"}, {"frequency_cm-1": 553, "symmetry": "B2", "area_percent_of_strongest": "<1", "kinetic_energy_and_motion": "B 92%; stretches B–Se"}, {"frequency_cm-1": 559, "symmetry": "A2", "area_percent_of_strongest": "<1", "kinetic_energy_and_motion": "B 93%; stretches B–Se"}, {"frequency_cm-1": 560, "symmetry": "B1", "area_percent_of_strongest": "<1", "kinetic_energy_and_motion": "B 93%; stretches B–Se"}, {"frequency_cm-1": 641, "symmetry": "A1", "area_percent_of_strongest": 14, "kinetic_energy_and_motion": "B 96%; stretches B–Se"}, {"frequency_cm-1": 641, "symmetry": "B2", "area_percent_of_strongest": 6, "kinetic_energy_and_motion": "B 96%; stretches B–Se"}, {"frequency_cm-1": 659, "symmetry": "A1", "area_percent_of_strongest": 3, "kinetic_energy_and_motion": "B 95%; stretches B–Se"}, {"frequency_cm-1": 660, "symmetry": "A2", "area_percent_of_strongest": "<1", "kinetic_energy_and_motion": "B 93%; stretches B–Se antisymmetrically"}, {"frequency_cm-1": 661, "symmetry": "B2", "area_percent_of_strongest": "<1", "kinetic_energy_and_motion": "B 95%; stretches B–Se"}, {"frequency_cm-1": 666, "symmetry": "B1", "area_percent_of_strongest": "<1", "kinetic_energy_and_motion": "B 93%; stretches B–Se antisymmetrically"}], "optical_modes_by_where_symmetry_allows_them": {"Raman": "12A2", "Raman and infrared": "14A1 + 11B1 + 14B2"}, "mean_electronic_permittivity": 5.65}, "structure": {"cell": {"a": 12.31, "b": 6.878, "c": 10.429}, "sites": [["Sr", "4a", 0, 0.2133, 0], ["B", "8b", 0.1074, 0.2818, 0.4418], ["Se", "4a", 0, 0.1561, 0.3109], ["Se", "4a", 0, 0.3477, 0.5905], ["Se", "8b", 0.1776, 0.4858, 0.8547], ["Se", "8b", 0.2071, 0.0924, 0.531]], "relaxed_in": "r²SCAN+rVV10", "starting_structure": "a guess, made by putting other elements into another crystal's structure, and relaxing or resizing it with learned potentials"}, "ground_state": {"method": "r²SCAN+rVV10", "program": "dft", "energy_above_hull_meV_per_atom": 17, "magnetic_order": "none"}, "notes_on_the_results": {"notes": ["Its lines under 50 cm⁻¹ aren't counted among the strongest, in the shares or in the efficiencies. They lie close to the laser's own line, and their areas go nearly as the inverse square of an unsure frequency. As calculated, and in percent of the strongest line above 50 cm⁻¹, those areas are 2 at 23, 1 at 25, under 1 at 49 and 3 at 50 cm⁻¹.", "In the vibration at 279 cm⁻¹, with the largest move of an atom taken as 0.1 Å, the first-order changes of length include +0.19 Å for Se–Se (2.38 Å long) and −0.03 to +0.01 Å for Sr–Se (3.16 to 3.32 Å long, and changing most at 3.32).", "For the three strongest lines above 50 cm⁻¹, the sites with at least 15% of the kinetic energy are: Se3 (51%) and Se4 (48%) in the A1 line at 279 cm⁻¹; Se3 (26%), Se1 (25%), Se4 (25%) and Se2 (21%) in the A1 line at 192 cm⁻¹; Se3 (49%) and Se4 (47%) in the A2 line at 272 cm⁻¹. An element's sites are numbered in the structure's order.", "With a least direct gap of only 2.11 eV in r²SCAN+rVV10, the Raman strengths are rough, and in our test a gap of 1.2 eV gave ZnO the wrong strongest line. They grow fast as a gap narrows, so any error in the gap shows in them, and a laser of 2.33 eV that is near the real gap, or above it, gives other strengths, by resonance.", "The remaining notes are on the crystal's structure and ground state.", "Learned potentials relaxed some other structures of this formula and put them higher, and DFT didn't calculate them, so one may still be lower."]}, "run_times": {"this_property": ["r²SCAN+rVV10 finite-difference Γ-point phonons with their ground state (18 atoms, 48 k-points): 7.1 min on 16 vCPUs (Intel Xeon).", "r²SCAN DFPT permittivity and Born charges with their ground state (18 atoms, 48 k-points, further k-points of its own for the field's response): 32 s on 16 vCPUs (AMD EPYC).", "r²SCAN DFPT Raman tensors and χ⁽²⁾ with their ground state (18 atoms, 48 k-points, further k-points of its own for the field's response): 5.9 min on 16 vCPUs (Intel Xeon).", "Together these used 3.6 vCPU-hours."]}}